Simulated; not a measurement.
{"property": "local vibrational modes of a defect", "host": "β-Si₃N₄", "formula": "Si3N4", "defect": "N on a site of Si", "symbol": "N_Si", "charge": "-2", "space_group_of_the_host": "P6_3/m", "series": ["Local modes of an atom on a site of Si in β-Si₃N₄", "Local modes of N_Si in β-Si₃N₄, by charge", "Local modes of N_Si(-2) across hosts"], "method": "Every value is calculated by DFT, and not measured, in the plane-wave PAW program VASP 6.6.1, and is in the meta-GGA r²SCAN unless it's under another method's name. The cell has 84 sites, on the lattice of r²SCAN in our DFT code, with one mean-value k-point, a cutoff of 500 eV and the PAW files N_GW_new and Si. Its charge has a uniform background, and its forces no correction for that. Each run began with a rough one in PBEsol, from neutral atoms, whose mismatch in charge can set off a BRMIX warning there. The form and spin that it starts from were the lowest at this charge in HSE06, in a search of many sites, shapes and spins in our DFT code, in which this charge is stable for some Fermi levels. That leaves out states whose carrier spreads into the host's bands. Such a search misses a lower form in about 4% of cases. r²SCAN relaxed that start, and moved the light atom (N#1) by ±0.02 Å along three axes. The other force constants began as the perfect supercell's in r²SCAN, with guessed springs for new bonds. Those that a local mode needs were then calculated, by further moves along it, until at least 95% of it lay along calculated moves. That analysis is by our own code. To compare methods, the screened hybrid HSE06 and the GGAs PBEsol and RPBE were each set to relax the defect in that cell, and to move it there along the highest of those modes, up to three (only the highest of a degenerate set), allowing for a small change in their shape. All keep that one lattice. Each method's own would change its values. There is no dispersion term, spin–orbit coupling, temperature or zero-point expansion of the lattice.", "lab_check": "For modes of heavier atoms, r²SCAN passed a check against 45 measured lines in semiconductors, with none in an oxide. It found no mode for one. Its harmonic values of the rest were 2.0% off on average and 9% at worst, and its changes between defects in one host were 8% off, with the right sign in 269 of the 270 that were over 3%. HSE06 was about 2% off, and PBEsol and RPBE 3 to 4% too low. Over both H and heavier atoms, 45 isotope shifts were 4.6% off. Most of the measured lines were read in abstracts, reviews and tables, and no mode in a gap of the host's bands was among them.", "known_error": "In 95 defects in oxides, nitrides and other crystals with wide gaps, a cell of about twice this size changed local modes by 0.5% on average and 2.6% at most, but for one that relaxed otherwise. A 2×2×2 k-mesh changed those of about 120 defects by 0.2% on average and 3% at most. Harder PAW files at 950 eV changed 115 defects' modes by 0.5% on average and 7% at most. Moving every atom changed three defects' by at most 0.2%. A mode near a band's edge can count as local in one cell and not in another, and one can be missed if it's weakly localised, above all in a gap, or if it lies mostly on a displaced neighbour. Under 1,000 cm⁻¹ HSE06's values, which come from its forces, are now and then rough. ", "definitions": "A local mode here lies outside the perfect crystal's phonon bands (over 1% above their top, or in a gap and 2.5% clear of them), and has at least 30% of its kinetic energy on the light atoms and their neighbours. The defect's other atoms may have modes of their own, which are given apart, and only where they were calculated and lie over 2% above the bands. The point group is that of the atoms within about 3 Å of the defect, to 0.05 Å. Modes that it makes degenerate are given as one, at their mean, since the cell's shape and its k-points can split them, and can lower the point group too. Wavenumbers are harmonic unless they're called anharmonic, and are for each element's commonest isotope. Whether a mode shows in infrared absorption or Raman scattering isn't calculated. A light atom's force constants and own wavenumbers are with every other atom held, along its three principal axes, and aren't lines of a spectrum. Its quartiles are those of the wavenumbers among which its kinetic energy along that axis is shared once all atoms move. Inside the host's bands these are rough, since they rest mostly on the perfect crystal's force constants, and are no sharp lines. A small v is a vacancy.", "notes": ["The calculated moves show that the defect has a further mode above the host's bands, higher than any that is listed. It has no value here, as it lies mostly on other atoms, or wasn't calculated in full.", "HSE06 has no value for a mode that may mix strongly with others in that method, or that it found unstable.", "PBEsol has no value for a mode that may mix strongly with others in that method, or that it found unstable."], "structure_in_r²SCAN": {"shape": "One N lies between the sites, with 2 N at 1.44 to 1.45 Å. A 4-fold site of Si is empty, 1.46 Å from the N.", "point_group": "C1", "atoms_Å": {"N#1": "0.000 0.000 0.000", "N#2": "0.960 0.400 0.995", "N#3": "-0.109 -1.420 -0.263", "Si#4": "1.356 -0.439 -3.270", "Si#5": "1.128 2.164 -1.898"}, "largest_force_left_eV/Å": 0.003}, "electrons_in_r²SCAN": {"net_spin_μB": 1, "moments_in_the_atoms'_spheres_μB": {"N#1": 0.54, "N#2": 0.09}, "least_gap_within_one_spin_at_the_k_point_eV": 2.4, "energies_of_other_net_spins_above_it_unrelaxed_eV": {"3 μB": 4.17}}, "top_of_the_host's_phonon_bands_in_r²SCAN": "1121 cm⁻¹, from the force constants of a perfect cell of 168 sites. Those lack the long-range field of the longest longitudinal optical waves, which may lie higher, or in a gap. Without that field a gap among the optical bands can also close, and a mode in it then isn't listed.", "local_modes": [{"r²SCAN_wavenumber_cm⁻¹": 805, "degeneracy": 1, "lies": "in the gap between the host's phonon bands, from 735 to 854 cm⁻¹", "motion": "It mainly stretches N#2–N#1.", "shares_of_its_kinetic_energy": {"N#2": 0.28, "N#1": 0.24, "Si#4": 0.07, "Si#5": 0.06, "N#3": 0.02}, "moves_for_a_longest_of_1": {"N#1": "-0.49 -0.68 -0.39", "N#2": "0.52 0.55 0.65", "N#3": "-0.12 0.19 -0.15", "Si#4": "0.00 -0.18 -0.30", "Si#5": "-0.07 0.32 0.08"}, "changes_of_bonds_with_those_moves": {"N#1–N#2": 1.74, "N#1–N#3": -0.92}, "direction_of_N#1's_move": "65° from the c axis", "isotopes_in_r²SCAN": [{"change": "¹⁵N in place of ¹⁴N at N#1", "wavenumber_cm⁻¹": 796, "shift_cm⁻¹": -9.1}, {"change": "¹⁵N in place of ¹⁴N at N#2", "wavenumber_cm⁻¹": 796, "shift_cm⁻¹": -8.8}], "by_method_cm⁻¹": {"r²SCAN": 805, "RPBE": 801}, "methods'_range_as_%_of_their_mean": 0.5}], "light_atoms_in_r²SCAN": [{"atom": "N#1", "neighbours_Å": {"N#2": 1.44, "N#3": 1.448}, "angle_between_them_°": 117, "principal_axes": [{"axis": "0.19 -0.95 0.25", "force_constant_eV/Å²": 26.6, "own_wavenumber_cm⁻¹": 719, "quartiles_cm⁻¹": [430, 740, 850]}, {"axis": "0.68 0.31 0.66", "force_constant_eV/Å²": 23.6, "own_wavenumber_cm⁻¹": 677, "quartiles_cm⁻¹": [430, 700, 810]}, {"axis": "0.71 -0.05 -0.70", "force_constant_eV/Å²": 5.38, "own_wavenumber_cm⁻¹": 323, "quartiles_cm⁻¹": [260, 310, 360]}]}], "bonds_by_method_Å": {"mean from N#1 to N#2 and N#3": {"r²SCAN": 1.444, "HSE06": 1.422, "PBEsol": 1.427, "RPBE": 1.446}}, "host_crystal": {"primitive_cell_Å": ["0.0000 0.0000 -2.9061", "3.8027 -6.5865 0.0000", "-7.6055 0.0000 0.0000"], "supercell_matrices": {"84 sites": [[2, 1, 0], [2, -1, -1], [-2, 0, -1]]}}, "run_times": ["r²SCAN relaxation, force constants and local modes, in VASP, in the small cell (84 atoms): 7,476 s on 16 vCPUs (AMD EPYC).", "HSE06 relaxation and displacements, in VASP, in the small cell (84 atoms): 1,263 s on 32 vCPUs (Intel Xeon).", "PBEsol relaxation and displacements, in VASP, in the small cell (84 atoms): 614 s on 16 vCPUs (AMD EPYC).", "RPBE relaxation and displacements, in VASP, in the small cell (84 atoms): 503 s on 16 vCPUs (Intel Xeon).", "r²SCAN single point at another spin, in VASP, in the small cell (84 atoms): 246 s on 16 vCPUs (AMD EPYC)."]}